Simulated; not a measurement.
{"property": "how strain changes a point defect's energies", "host": "α-Al2O3", "formula": "Al2O3", "defect": "Cl on a site of O paired with Zr on a site of Al", "symbol": "Cl_O–Zr_Al", "method": "Plane-wave PAW DFT, in a supercell of 190 sites with one k-point away from Γ, Gaussian smearing of 0.01 eV and no symmetry, at 0 K and without vibrations, dispersion or spin–orbit coupling. Each charge starts from its own lowest site, structure and spin, which a search of many sites, rebonded shapes and random moves had found in r²SCAN and HSE06, without strain and with an older build. HSE06 relaxed the atoms to 0.005 eV/Å without strain, and to 0.01 at each strain of the series. DD-r²SCAN and r²SCAN each moved the atoms again, without strain. Each method has its own lattice and elastic constants, and its cutoff's middle is 510 eV in HSE06, 570 eV in DD-r²SCAN and 570 eV in r²SCAN. DD-r²SCAN is a dielectric-dependent global hybrid on r²SCAN, whose 32.2% of exact exchange is the inverse of r²SCAN's optical permittivity. G₀W₀ gives only the slope of the host's gap, on r²SCAN's orbitals and lattice and among 4×4×4 k-points. Each relaxed cell was searched for lower electronic states, with an open shell's net spin held. A strained one starts from the unstrained structure and magnetic order, so another form may come lower under strain. Dipoles come from the stress less the perfect supercell's, averaged over the defect's own symmetry. Charged formation energies have Kumagai and Oba's correction, with r²SCAN's static permittivity and its slope in the strain. Their dipoles take the band edge's own slope, in place of the program's estimated offset.", "known_error": "Against measurements, and as a share of their mean size, HSE06 missed the volumes of 12 dopants in Si, Ge, GaAs and diamond by 20% on average, the pressure shifts of 16 levels in Si, Ge, GaAs and InP by 19%, and the traceless dipoles of 6 defects in Si and diamond by 26%, with every clear sign right. Most of those levels' shifts are largely the band's own. No other host was checked, and so no oxide or nitride.", "definitions": "Strain and stress are positive in tension. The conventional cell's a lies along x and its b in the plane of x and y, and tensors are listed as xx, yy, zz, yz, xz and xy. The elastic dipole is minus the formation energy's slope in the strain, with the atoms' chemical potentials fixed. The relaxation volume is that energy's slope in the pressure, where 1 Å³ is 6.24 meV/GPa. It's the crystal's change of volume at a fixed number of sites. An atom's listed neighbours are only its nearest, and may leave out bonds that are over about a tenth longer. A charged defect's values depend on where its electrons go, and have the Fermi level tied to the valence band's top unless they name the conduction band. Where a strain splits either edge, dipoles and slopes take its mean, while the series takes the highest valence state and the lowest conduction one. Under biaxial strain the crystal is a film on the named plane with a free face, and under uniaxial stress a bar along the named direction with free sides, both by linear elasticity. Slopes are for the printed orientation under each equivalent plane or direction. The series takes at each sign the one that lowers the energy most, as if the defect could turn. Each charge is oriented and turned by itself, so the difference of two charges' printed slopes needn't be a level's. The values hold only for the printed form and its copies under the host's symmetry. Any form on an unlike site or along an unlike bond wasn't strained, though it can lie close in energy and have slopes of the other sign.", "notes": ["At the charge +2: In the search this pair lay above its separated parts at every Fermi level, so it isn't bound, and would last only while they can't move.", "At the charge 0: Another spin lay close in the search, so the spin is uncertain.", "By the search it can also take the charge -3, -2 and -1, at which it wasn't strained.", "All the methods share a supercell and k-point that needn't have the host's symmetry. Where an unpaired electron has nearly equal orbitals to choose from, that can pick one or turn the dipole."], "host_crystal": {"space_group": "R-3c", "a_b_c_Å": {"HSE06": [4.753, 4.753, 12.98], "DD-r²SCAN": [4.719, 4.719, 12.89], "r²SCAN": [4.759, 4.759, 12.996]}, "volume_per_atom_Å3": {"HSE06": 8.46, "DD-r²SCAN": 8.29, "r²SCAN": 8.5}, "bulk_modulus_GPa": {"HSE06": 258, "DD-r²SCAN": 277, "r²SCAN": 255}, "elastic_constants_in_HSE06_GPa": {"C11": 500, "C12": 166, "C13": 121, "C14": 21, "C24": -21, "C33": 503, "C44": 150, "C56": 21, "C66": 167}, "band_gap_eV": {"HSE06": 8.17, "DD-r²SCAN": 10.51, "r²SCAN": 7.15}, "gap_under_pressure_meV_per_GPa": {"HSE06": 51.3, "DD-r²SCAN": 50.2, "r²SCAN": 49.6, "G₀W₀": 56.8}, "dipole_to_add_per_unit_charge_for_the_conduction_band_in_HSE06_eV": [17.6, 17.6, 5.3, 0.0, 0.0, 0.0]}, "states": [{"charge": 2, "net_spin_μB": 0, "structure_in_HSE06": {"point_group_within_0.1_Å": "1", "in_words": "One Zr has 3 O at 1.91 to 1.98 Å, 2 O at 2.16 to 2.24 Å and 1 Cl at 2.45 Å, and lies 0.38 Å from a site of Al, which in the perfect crystal has 6 neighbours at a mean 1.91 Å. One Cl has 3 Al at 2.14 to 2.26 Å and 1 Zr at 2.45 Å, and lies 0.19 Å from a site of O, which in the perfect crystal has 4 neighbours at a mean 1.91 Å. The host's other largest moves are Al by 0.41 Å, Al by 0.35 Å and O by 0.32 Å.", "nearest_atoms_Å": ["Cl -0.43 -0.77 -0.85", "Zr 0.43 0.77 0.85", "O 1.34 2.37 1.37", "O 1.38 -0.90 1.33", "O -1.46 0.50 1.39", "Al 0.55 -2.40 -1.83", "Al -2.33 -0.81 0.17", "O -0.28 1.93 -0.82", "O 1.89 0.61 -0.85", "Al 0.52 0.70 -2.29"]}, "Bader_charges_and_volumes_in_HSE06": "Zr +2.66 e and 9.5 Å³; Cl -0.86 e and 16.1 Å³; the perfect host's Al +2.59 e and 3.1 Å³; the perfect host's O -1.72 e and 12.0 Å³", "elastic_dipole_eV": {"HSE06": [30.7, 32.0, 39.0, 3.3, -7.0, 1.7], "DD-r²SCAN": [33.2, 34.5, 40.3, 3.4, -7.5, 1.9], "r²SCAN": [31.4, 32.4, 38.7, 3.2, -7.1, 1.8]}, "relaxation_volume_Å3": {"HSE06": 21.2, "DD-r²SCAN": 20.9, "r²SCAN": 21.5}, "relaxation_volume_with_the_Fermi_level_at_the_conduction_band_Å3": {"HSE06": 37.6, "DD-r²SCAN": 37.0, "r²SCAN": 37.4}, "slopes_of_the_formation_energy": {"meV_per_%_of_biaxial_strain": {"(0 0 1)": {"HSE06": -440, "DD-r²SCAN": -482, "r²SCAN": -455}}, "meV_per_%_of_strain_under_uniaxial_stress": {"[1 0 0]": {"HSE06": -139, "DD-r²SCAN": -155, "r²SCAN": -148}, "[0 1 0]": {"HSE06": -131, "DD-r²SCAN": -145, "r²SCAN": -135}, "[1 1 0]": {"HSE06": -192, "DD-r²SCAN": -211, "r²SCAN": -199}}}}, {"charge": 1, "net_spin_μB": 1, "structure_in_HSE06": {"point_group_within_0.04_Å": "1", "in_words": "One Cl has 3 Al at 2.13 to 2.26 Å and 1 Zr at 2.39 Å, and lies 0.21 Å from a site of O, which in the perfect crystal has 4 neighbours at a mean 1.91 Å. One Zr has 5 O at 2.01 to 2.27 Å, 1 Cl at 2.39 Å and 1 Al at 2.85 Å, and lies 0.32 Å from a site of Al, which in the perfect crystal has 6 neighbours at a mean 1.91 Å. The host's other largest moves are Al by 0.41 Å, Al by 0.35 Å, O by 0.34 Å and O by 0.32 Å. The largest moments, in μB, are 0.67 on Zr.", "nearest_atoms_Å": ["Zr 0.46 0.72 -0.83", "Cl -0.46 -0.72 0.83", "O 1.40 2.40 -1.41", "O 1.17 -1.04 -1.48", "O -1.53 0.85 -1.43", "Al -2.37 -0.67 1.78", "Al 0.45 -2.36 -0.24", "O 1.86 0.82 0.86", "Al 0.36 0.86 2.23", "O -0.42 2.00 0.83", "Al 2.77 2.18 -0.03"]}, "Bader_charges_and_volumes_in_HSE06": "Cl -0.90 e and 16.1 Å³; Zr +2.17 e and 10.9 Å³", "elastic_dipole_eV": {"HSE06": [35.2, 36.4, 36.1, 5.0, -5.4, 0.8], "DD-r²SCAN": [37.8, 39.4, 37.9, 5.3, -5.8, 0.8], "r²SCAN": [35.5, 36.9, 35.8, 5.1, -5.3, 0.8]}, "relaxation_volume_Å3": {"HSE06": 22.3, "DD-r²SCAN": 22.2, "r²SCAN": 22.6}, "relaxation_volume_with_the_Fermi_level_at_the_conduction_band_Å3": {"HSE06": 30.5, "DD-r²SCAN": 30.3, "r²SCAN": 30.6}, "slopes_of_the_formation_energy": {"meV_per_%_of_biaxial_strain": {"(0 0 1)": {"HSE06": -542, "DD-r²SCAN": -590, "r²SCAN": -555}}, "meV_per_%_of_strain_under_uniaxial_stress": {"[1 0 0]": {"HSE06": -173, "DD-r²SCAN": -188, "r²SCAN": -177}, "[0 1 0]": {"HSE06": -180, "DD-r²SCAN": -200, "r²SCAN": -188}, "[1 1 0]": {"HSE06": -217, "DD-r²SCAN": -236, "r²SCAN": -222}}}}, {"charge": 0, "net_spin_μB": 2, "structure_in_HSE06": {"point_group_within_0.04_Å": "1", "in_words": "One Cl has 3 Al at 2.11 to 2.26 Å and 1 Zr at 2.35 Å, and lies 0.25 Å from a site of O, which in the perfect crystal has 4 neighbours at a mean 1.91 Å. One Zr has 5 O at 2.10 to 2.30 Å, 1 Cl at 2.35 Å and 3 Al at 2.84 to 2.98 Å, and lies 0.23 Å from a site of Al, which in the perfect crystal has 6 neighbours at a mean 1.91 Å. The host's other largest moves are O by 0.40 Å, Al by 0.39 Å, O by 0.36 Å and Al by 0.35 Å. The largest moments, in μB, are 1.25 on Zr and 0.14 on Cl.", "nearest_atoms_Å": ["Zr 0.43 0.73 -0.82", "Cl -0.43 -0.72 0.81", "O 1.24 -1.06 -1.57", "Al -2.33 -0.64 1.72", "O 1.47 2.43 -1.51", "O -1.56 0.90 -1.48", "Al 0.49 -2.29 -0.32", "O 1.89 0.84 0.84", "Al 0.38 0.90 2.15", "O -0.41 2.09 0.83", "Al 2.76 2.19 -0.11", "Al -2.04 2.13 -0.09"]}, "Bader_charges_and_volumes_in_HSE06": "Cl -0.99 e and 16.2 Å³; Zr +1.68 e and 12.3 Å³", "elastic_dipole_eV": {"HSE06": [40.5, 42.3, 35.1, 5.5, -7.1, -0.4], "DD-r²SCAN": [43.7, 45.7, 37.1, 5.7, -7.2, -0.4], "r²SCAN": [40.7, 42.8, 34.6, 5.4, -6.8, -0.4]}, "relaxation_volume_Å3": {"HSE06": 24.3, "DD-r²SCAN": 24.3, "r²SCAN": 24.6}, "slopes_of_the_formation_energy": {"meV_per_%_of_biaxial_strain": {"(0 0 1)": {"HSE06": -659, "DD-r²SCAN": -715, "r²SCAN": -672}}, "meV_per_%_of_strain_under_uniaxial_stress": {"[1 0 0]": {"HSE06": -209, "DD-r²SCAN": -229, "r²SCAN": -213}, "[0 1 0]": {"HSE06": -234, "DD-r²SCAN": -256, "r²SCAN": -242}, "[1 1 0]": {"HSE06": -249, "DD-r²SCAN": -271, "r²SCAN": -256}}}}], "levels": [{"transition": "(+2/+1)", "above_the_valence_band_eV": {"HSE06": 5.48, "DD-r²SCAN": 6.52, "r²SCAN": 4.74}, "growth_of_its_distance_from_the_valence_band_meV_per_GPa": {"HSE06": 7, "DD-r²SCAN": 8, "r²SCAN": 7}, "growth_of_its_distance_from_the_conduction_band_meV_per_GPa": {"HSE06": 44, "DD-r²SCAN": 42, "r²SCAN": 43}}, {"transition": "(+1/0)", "above_the_valence_band_eV": {"HSE06": 6.64, "DD-r²SCAN": 7.79, "r²SCAN": 5.83}, "growth_of_its_distance_from_the_valence_band_meV_per_GPa": {"HSE06": 13, "DD-r²SCAN": 13, "r²SCAN": 12}, "growth_of_its_distance_from_the_conduction_band_meV_per_GPa": {"HSE06": 39, "DD-r²SCAN": 37, "r²SCAN": 37}}], "agreement_of_the_methods": "Each of the defect's volumes and slopes has 3 methods. Of the 21 that aren't close to zero, they agree on every sign, and their range is a median 8% of the largest size. They agree on the order of the charges' volumes.", "series_in_HSE06": {"hydrostatic_pressure": {"volume_change_%": [-1.5, 0.0, 1.5], "pressure_GPa": [3.99, 0.0, -3.74], "band_gap_eV": [8.369, 8.17, 7.973], "charge_+2": {"change_in_formation_energy_meV": [510, 0, -501], "the_same_at_the_conduction_band_meV": [908, 0, -895], "mean_distance_from_Zr_to_its_3_nearest_O_Å": [1.949, 1.956, 1.964], "mean_distance_from_Cl_to_its_3_nearest_Al_Å": [2.174, 2.187, 2.199]}, "charge_+1": {"change_in_formation_energy_meV": [543, 0, -530], "the_same_at_the_conduction_band_meV": [742, 0, -727], "mean_distance_from_Cl_to_its_3_nearest_Al_Å": [2.17, 2.182, 2.195], "mean_distance_from_Zr_to_its_4_nearest_O_Å": [2.068, 2.076, 2.084]}, "charge_0": {"change_in_formation_energy_meV": [594, 0, -580], "mean_distance_from_Cl_to_its_3_nearest_Al_Å": [2.156, 2.168, 2.18], "mean_distance_from_Zr_to_its_5_nearest_O_Å": [2.157, 2.166, 2.176]}, "(+2/+1)_above_the_valence_band_eV": [5.51, 5.477, 5.447], "(+1/0)_above_the_valence_band_eV": [6.692, 6.641, 6.592]}, "biaxial_strain_on_(0 0 1)": {"strain_%": [-2.0, -1.0, 0.0, 1.0, 2.0], "stress_GPa": [-13.01, -6.29, 0.0, 5.88, 11.37], "volume_change_per_unit_strain": 1.52, "band_gap_eV": [8.594, 8.408, 8.17, 7.843, 7.519], "rise_of_the_valence_top_beyond_its_mean_slope_meV": [222, 88, 0, -2, -6], "charge_+2": {"change_in_formation_energy_meV": [1349, 620, 0, -435, -865], "the_same_at_the_conduction_band_meV": [2197, 1096, 0, -1089, -2167], "mean_distance_from_Zr_to_its_3_nearest_O_Å": [1.938, 1.947, 1.956, 1.966, 1.976], "mean_distance_from_Cl_to_its_3_nearest_Al_Å": [2.161, 2.174, 2.187, 2.2, 2.213]}, "charge_+1": {"change_in_formation_energy_meV": [1326, 634, 0, -536, -1063], "the_same_at_the_conduction_band_meV": [1750, 872, 0, -863, -1714], "mean_distance_from_Cl_to_its_3_nearest_Al_Å": [2.156, 2.169, 2.182, 2.196, 2.211], "mean_distance_from_Zr_to_its_4_nearest_O_Å": [2.053, 2.064, 2.076, 2.087, 2.098]}, "charge_0": {"change_in_formation_energy_meV": [1324, 661, 0, -655, -1302], "mean_distance_from_Cl_to_its_3_nearest_Al_Å": [2.137, 2.153, 2.168, 2.183, 2.199], "mean_distance_from_Zr_to_its_5_nearest_O_Å": [2.139, 2.153, 2.166, 2.179, 2.19]}, "(+2/+1)_above_the_valence_band_eV": [5.453, 5.491, 5.477, 5.376, 5.279], "(+1/0)_above_the_valence_band_eV": [6.639, 6.669, 6.641, 6.522, 6.402]}, "uniaxial_stress_along_[1 0 0]_unless_another_is_named": {"strain_%": [-1.0, 0.0, 1.0], "stress_GPa": [-4.3, 0.0, 4.23], "volume_change_per_unit_strain": 0.53, "band_gap_eV": [8.242, 8.17, 8.053], "rise_of_the_valence_top_beyond_its_mean_slope_meV": [40, 0, 0], "charge_+2": {"direction": ["[0 1 0]", null, "[1 1 0]"], "change_in_formation_energy_meV": [208, 0, -193], "the_same_at_the_conduction_band_meV": [352, 0, -427], "mean_distance_from_Zr_to_its_3_nearest_O_Å": [1.953, 1.956, 1.96], "mean_distance_from_Cl_to_its_3_nearest_Al_Å": [2.185, 2.187, 2.192]}, "charge_+1": {"direction": ["[1 0 0]", null, "[1 1 0]"], "change_in_formation_energy_meV": [210, 0, -216], "the_same_at_the_conduction_band_meV": [282, 0, -333], "mean_distance_from_Cl_to_its_3_nearest_Al_Å": [2.18, 2.182, 2.189], "mean_distance_from_Zr_to_its_4_nearest_O_Å": [2.071, 2.076, 2.078]}, "charge_0": {"direction": ["[1 0 0]", null, "[1 1 0]"], "change_in_formation_energy_meV": [207, 0, -250], "mean_distance_from_Cl_to_its_3_nearest_Al_Å": [2.166, 2.168, 2.175], "mean_distance_from_Zr_to_its_5_nearest_O_Å": [2.163, 2.166, 2.17]}, "(+2/+1)_above_the_valence_band_eV": [5.479, 5.477, 5.454], "(+1/0)_above_the_valence_band_eV": [6.638, 6.641, 6.607]}}, "run_times": ["HSE06 relaxation and search for lower states of the perfect supercell, in the DFT code (190 atoms): 35 s on one H200.", "HSE06 relaxation and search for lower states, in the DFT code, 3 runs (190 atoms): 35 to 40 s each on one H100.", "HSE06 relaxations and searches for lower states under strain of the perfect supercell, in the DFT code (190 atoms): 43 s on one H100.", "HSE06 relaxations and searches for lower states under strain of the perfect supercell, in the DFT code, 4 runs (190 atoms): 38 to 74 s each on one H200.", "HSE06 relaxations and searches for lower states under strain, in the DFT code, 3 runs (190 atoms): 195 to 345 s each on one H100.", "DD-r²SCAN relaxation and search for lower states of the perfect supercell, in the DFT code (190 atoms): 36 s on one H200.", "DD-r²SCAN relaxation and search for lower states, in the DFT code, 3 runs (190 atoms): 38 to 60 s each on one H100.", "r²SCAN relaxation and search for lower states of the perfect supercell, in the DFT code (190 atoms): 118 s on 8 vCPUs (AMD EPYC).", "r²SCAN relaxation and search for lower states, in the DFT code, 3 runs (190 atoms): 179 to 341 s each on 8 vCPUs (AMD EPYC 9755)."]}